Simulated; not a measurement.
{"formula": "La5Al2As", "space_group": "I4/mcm", "property": "Bader charges", "method": {"name": "r²SCAN, with Bader's analysis of the density", "program": "our DFT code", "known_error": "In our tests on over 100 crystals, our DFT code's and VASP's mean charges of an element differed by 0.01 e in the median, and by about 0.3 e at most, in perchlorates, where our DFT code's match a calculation with all the electrons."}, "notes": ["Sites are numbered by element in the order of the structure's list, and are given only where an element's atoms differ by 0.05 e or more.", "A Bader charge is not an oxidation state: in a salt it's usually smaller, and in an alloy it also counts how the atoms share the space.", "Our own script averages the atoms' charges, and gives any maximum of the density on a bond between two like atoms of a non-metal or metalloid to those atoms.", "Electrons between the atoms, as in an electride, count as an atom's unless the density has a maximum there."], "caution": "The crystal's structure or ground state is in some doubt; see the notes after the results.", "structure": {"cell": {"a": 8.584, "c": 12.818}, "sites": [["La", "4c", 0, 0, 0], ["La", "16l", 0.172, 0.672, 0.1542], ["Al", "8h", 0.3809, 0.8809, 0], ["As", "4a", 0, 0, 0.25]], "relaxed_in": "r²SCAN", "starting_structure": "a guess, made by putting other elements into a known structure and scaling its cell"}, "values": {"mean_charges_e": {"La": 0.95, "Al": -1.47, "As": -1.79}, "charges_of_unlike_sites_e": {"La1": 1.15, "La2": 0.89}, "mean_basin_volumes_Å3": {"La": 27.5, "Al": 32.0, "As": 34.7}}, "ground_state": {"method": "r²SCAN", "program": "our DFT code", "energy_above_hull_meV_per_atom": 76, "magnetic_order": "ferromagnetic", "kind_of_order_is_decided_in_this_method": false}, "notes_on_the_results": {"notes": ["The remaining notes are on the crystal's structure and ground state.", "The magnetic order is undecided, since the lowest states are too close to rank with confidence. DFT often gives a metal weak moments that the real one lacks, so this one's may not be real."]}, "run_times": {"this_property": ["Our DFT code, r²SCAN single point with Bader charges, 2 runs (16 atoms, 200 k-points, spin-polarised): 46 to 62 s each on 16 vCPUs (AMD EPYC)."]}}